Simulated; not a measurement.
{"formula": "Rb4PoO4", "space_group": "P-1", "property": "effective masses", "method": {"name": "r²SCAN without spin–orbit coupling or phonons, as the bare bands' conductivity masses, averaged over each edge's carriers at 300 K", "program": "The DFT code and BoltzTraP2 26.3.1"}, "notes": ["A carrier's mass is the harmonic mean over directions.", "The distance to the next band is the least at one k-point, among the states within 0.1 eV of the edge.", "A density-of-states mass gives the effective density of states at 300 K, and can lie under the conductivity mass where a band isn't parabolic.", "Spin–orbit coupling on its heavy atoms can change the masses markedly.", "Coordinates of k are in the reciprocal axes of the conventional cell.", "The remaining notes are on the crystal's structure and ground state.", "Nearly all the compounds of Po from which the hull is built are copies of like elements' compounds, so a missing competing phase is likelier than usual.", "With spin–orbit coupling a gap in r²SCAN is usually too narrow, so it needn't be nearer the real one than the gap without."], "caution": "Some of these results are doubtful; see the notes after them.", "values": {"electron_mass_mₑ": 5.9, "electron_masses_by_direction_mₑ": {"at 15° from a": 3.4, "at 16° from [01−1]": 7.1, "at 27° from [1−1−1]": 14}, "electron_density_of_states_mass_mₑ": 7.1, "effective_density_of_conduction_states_at_300_K_per_cm3": 4.7e+20, "conduction_bottom_at": "near k = (0.38, 0.13, −0.12)", "distance_to_the_next_conduction_band_eV": 0.17, "hole_mass_mₑ": 17, "hole_masses_by_direction_mₑ": {"at 17° from c": 8.6, "at 16° from the normal to the ac plane": 28, "at 14° from a": 46}, "hole_density_of_states_mass_mₑ": 15, "effective_density_of_valence_states_at_300_K_per_cm3": 1.4e+21, "valence_top_at": "near k = (0.33, 0.37, 0.08)", "distance_to_the_next_valence_band_eV": 0.01}, "structure": {"cell": {"a": 6.955, "b": 7.03, "c": 10.243, "alpha": 74.67, "beta": 70.93, "gamma": 64.51}, "sites": [["Rb", "2i", -0.0013, 0.2248, 0.0526], ["Rb", "2i", 0.07, 0.263, 0.667], ["Rb", "2i", 0.2605, 0.7321, 0.5387], ["Rb", "2i", 0.4616, 0.7011, 0.1226], ["Po", "2i", 0.3621, 0.1841, 0.2742], ["O", "2i", 0.1456, 0.028, 0.2961], ["O", "2i", 0.2175, 0.4249, 0.136], ["O", "2i", 0.3285, 0.4128, 0.3947], ["O", "2i", 0.3401, 0.9438, 0.8711]], "relaxed_in": "r²SCAN", "starting_structure": "a guess, made by putting other elements into another crystal's structure, with its cell estimated from like compounds, by learned potentials and a fit to DFT's volumes"}, "ground_state": {"method": "r²SCAN", "program": "dft", "energy_above_hull_meV_per_atom": 0, "magnetic_order": "none"}, "notes_on_the_results": {"notes": ["HSE06 puts the valence top at zone-boundary point k = (0.5, 0.5, 0), so the holes' masses may differ from these.", "The remaining notes are on the crystal's structure and ground state.", "Spin–orbit coupling narrows the gap in r²SCAN little, if at all. In our tests on such compounds of Pb, Bi or Po, that gap was typically 20 to 30% narrower than HSE06's, which may itself be too wide."], "on_the_method": {"known_error": "We have no test on bands as narrow as its electrons' and holes', whose masses depend strongly on the functional, and whose real carriers often hop as small polarons."}}, "run_times": {"this_property": ["r²SCAN single point with band energies, 5 runs (18 atoms, 24 k-points): from 13 s (bands at 124 k-points) to 1.7 min (bands at 320 k-points) on 16 vCPUs, summing to 4.0 min.", "r²SCAN single point with band energies (18 atoms, 24 k-points, bands at 2 k-points): 36 s on 4 vCPUs (Intel Xeon).", "BoltzTraP2, band interpolation and Boltzmann transport (18 atoms, 4 bands, 464 irreducible k-points): 6 s on 4 vCPUs (Intel Xeon).", "Together these used 67 vCPU-minutes."]}}